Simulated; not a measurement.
{"reaction": "Ga(C2H5)3 + F → Ga(C2H4)(C2H5)2 + HF", "what": "Abstraction in the gas: F takes H from C.", "about": "One reaction of two uncharged molecules in the gas. The first is a precursor for atomic layer or chemical vapour deposition, a fragment of one or the product of its earlier exchanges, and the other a co-reactant, etchant, by-product or radical that it may meet. Such reactions run where doses overlap, and are only analogues of those on a surface. The reaction was listed by rule, so the same pair may react faster in another way, and its molecules may never have been made. Each is taken as a monomer, though some, such as BH3 and many of Al's, dimerise. Formulas show which atoms are joined, and no multiple bonds.", "method": {"program": "PySCF 2.15.1, in Gaussian basis sets with density fitting. Elements beyond Kr have scalar-relativistic core potentials, and lighter ones no relativity.", "search": "The learned potential OrbMol-v2 searched each molecule's shapes, conformers and spins. It sought the path from random guesses with the bonds half made, and by drawing the free molecules together, and followed each saddle down on both sides. Isomers of one complex are taken to interconvert freely.", "structures": "The lowest few forms of each molecule and the lowest path's saddles were relaxed in ωB97X-D3(BJ), in def2-TZVP with def2-SVP on C and H. So were that path's intermediates, and the reactants' complex and the deepest one where the potential binds them by over 34 kJ/mol, in one whole spin. That functional also gave the harmonic vibrations (by finite differences), the dipoles, the Mayer bond orders and the Hirshfeld charges, whose free atoms are spherical, spin-restricted Hartree–Fock ones.", "energies": "Single points on those structures in def2-TZVPD, with no counterpoise correction. ωB97M-V is the main method, and each molecule has the spin that is lowest in it. Open shells are unrestricted, and so is a singlet saddle, pair's complex or molecule with a partly filled d shell, where ωB97X-D3(BJ) finds that lower. Those states were tested for stability only in that functional, from which the others start. The d⁰ molecules of Cr, Ru and Os were tested too, unless a doubt says otherwise, but are taken as open shells only where all four functionals prefer that by 8 kJ/mol or more, since exact exchange favours it. Other singlet molecules are restricted and untested. r²SCAN has no exact exchange, and usually puts barriers too low. Spin–orbit coupling is left out, but for the levels of free O, OH and halogen atoms, which are from separate first-order PBE0 runs in our DFT code.", "thermal_terms": "Ideal gases at 1 bar, of rigid rotors with unscaled harmonic vibrations, each in one conformer. The entropy of modes under about 100 cm⁻¹ is damped by Grimme's formula. All the methods share these terms.", "rates": "Transition-state theory from the free reactants over each saddle, with Eckart's tunnelling. That is in series with their meeting, as hard spheres 5 Å across, and with the products' parting, by detailed balance with such a meeting (or for a single product, with its falling apart at kT/h). They're forward rates, in the limit of high pressure, with any complex in a steady state. An error of 10 kJ/mol changes one eightfold at 300 °C. The shared entropies' error can be tenfold too, and isn't in the spread."}, "known_errors": ["Against measurements on small molecules, ωB97M-V missed three of our five marks. Its reaction enthalpies are off by 7 kJ/mol on average (8%) in 27 cases with no transition metal, which passed, and by 20 (24%) in 14 with one, which missed. Its 16 rates of abstraction are off threefold on average, which passed. Its 12 other rates are off twentyfold, and their changes between like cases by 106%, which missed. The worst are its only two of transition metals: Ti(NMe2)4 with NH3 is ten million times too slow, for no known reason, and Fe(CO)4 with H2, which changes spin, 20,000 times too fast. Its 20 activation energies are off by 7 kJ/mol (42%), which missed. In that order CCSD(T), which lacks that Ti case, is off by 6%, 16%, elevenfold, eightfold and 21%. Four more cases have no calculated rate. Nearly all the rates are of silanes and germanes, and none is of Mo, W, Ru, Rh or Ir, nor of an exchange between centres, a silylation, an addition to an oxo or a transfer of O.", "In 47 random cases with a rate, most of them small, a separate search from other random starts gave one over ten times higher in 1 (2%), by 300,000 times, and over ten times lower in 2.", "DFT refines only the potential's lowest saddle for a stage, unless that fails. "], "molecules": {"Ga(C2H5)3": {"spin": "singlet", "reacting_bonds": ["C–H 1.10 Å, order 0.97"], "charges_e": ["Ga +0.50", "C -0.13"], "dipole_D": 0.0, "symmetry_number": 3}, "F": {"spin": "doublet", "dipole_D": 0.0, "symmetry_number": 1}, "Ga(C2H4)(C2H5)2": {"spin": "doublet", "charges_e": ["Ga +0.42"], "dipole_D": 0.23, "symmetry_number": 1}, "HF": {"spin": "singlet", "reacting_bonds": ["F–H 0.93 Å, order 0.97"], "charges_e": ["F -0.22"], "dipole_D": 1.9, "symmetry_number": 1}}, "reaction_enthalpy_at_298_K_kJ_mol": {"ωB97M-V": -188.4, "PW6B95-D3(BJ)": -196.5, "PBE0-D3(BJ)": -189.7, "r²SCAN-D4": -201.3, "range": "12.9 kJ/mol, 7% of their mean size", "signs": "agree"}, "of_which_zero_point_kJ_mol": -7.2, "reaction_entropy_at_298_K_J_mol_K": 12.9, "ωB97M-V_reaction_free_energy_at_1_bar_kJ_mol": {"100 °C": -193.8, "200 °C": -195.9, "300 °C": -198.3, "400 °C": -200.8}, "paths": [{"whole_spin": "doublet", "tries": 88, "path": "The lowest found. A lower one may exist.", "stages": [{"no_saddle_in_DFT": "On the potential the free reactants can fall together into the products' complex with no barrier. ωB97X-D3(BJ) single points at 19 places on that approach, from +6 to -178 kJ/mol over those molecules in their lowest spins, rise by 4 kJ/mol, so there may be a barrier of up to about that, but a search from their top found no saddle of this reaction."}], "lowest_complexes_found": [{"what": "the reactants' complex", "enthalpy_over_the_free_reactants_at_298_K_kJ_mol": {"ωB97M-V": -308.8, "PW6B95-D3(BJ)": -315.9, "PBE0-D3(BJ)": -307.8, "r²SCAN-D4": -336.6, "range": "28.8 kJ/mol, 9% of their mean size", "signs": "agree"}, "entropy_at_298_K_J_mol_K": -103.5, "parting": ["C–H 1.10 Å, order 0.96"], "forming": ["F–H 2.76 Å, order 0.00"], "other_bonds_between_the_two": ["Ga–F 1.80 Å, order 0.88"], "charge_on_the_first_reactants_atoms_e": 0.35, "spin_on_them": 0.98}]}], "rates": {"no_saddle": "The methods enter only by the reaction's free energy, so their agreement says nothing of the rate's error.", "°C": [100, 200, 300, 400], "log10_rate_constant_cm3_per_molecule_and_s": {"hard spheres": [-9.3, -9.2, -9.2, -9.1]}, "ωB97M-V_log10_chance_per_collision": [0.0, 0.0, 0.0, 0.0], "ωB97M-V_limited_at_300_°C_by": "the reactants' meeting, so this is only a ceiling, and the need to line up can make the real rate far lower"}, "doubts": ["Some of these results are doubtful; see the notes after them."], "notes_on_the_results": {"doubts": ["A stage of the doublet path has no saddle in DFT, and its rate takes that stage to be no bottleneck.", "At 100 °C and 1 bar a complex's free energy in ωB97M-V is 76 kJ/mol under both the free reactants' and the products'. So once collisions have cooled it the pair can be held there, and the products may come far more slowly than this rate, which counts only free reactants."]}, "run_times": ["search over shapes, conformers and spins, with the learned potential OrbMol-v2, 3 runs (2 to 22 atoms): 12 to 103 s each on 4 vCPUs (AMD EPYC, Intel Xeon).", "ωB97X-D3(BJ) relaxations and vibrations, and single points in four functionals, in PySCF, 2 runs (21 to 22 atoms): 920 to 1,628 s each on 8 vCPUs (AMD EPYC).", "ωB97X-D3(BJ) relaxations and vibrations, and single points in four functionals, in PySCF, 2 runs (1 to 2 atoms): 7 to 10 s each on 4 vCPUs (AMD EPYC, Intel Xeon).", "search for a reaction's path, with the learned potential OrbMol-v2 (23 atoms): 915 s on 16 vCPUs (AMD EPYC).", "ωB97X-D3(BJ) single points along a path, and a saddle search from its top, in PySCF (23 atoms): 4,194 s on 8 vCPUs (AMD EPYC).", "ωB97X-D3(BJ) relaxation of a complex, its vibrations, and single points in four functionals, in PySCF (23 atoms): 3,206 s on 8 vCPUs (AMD EPYC)."]}